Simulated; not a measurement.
{"formula": "MgMn4Pd15", "space_group": "P4/mmm", "property": "altermagnetism and spin splitting", "method": {"name": "r²SCAN", "program": "dft", "known_error": "Its classing of a given order agreed with a second analysis for all 137 antiferromagnets in our tests, so it is as sure as the calculated order and structure."}, "notes": ["The remaining notes are on the crystal's structure and ground state.", "r²SCAN can give a metal moments that are too large, or that the real one lacks, and can choose the wrong order."], "values": {"is_altermagnet": false, "largest_spin_moment_within_a_sphere_μB": 4.19}, "structure": {"cell": {"a": 3.905, "c": 19.561}, "sites": [["Mg", "1a", 0, 0, 0], ["Mn", "2g", 0, 0, 0.2009], ["Mn", "2g", 0, 0, 0.4004], ["Pd", "1c", 0.5, 0.5, 0], ["Pd", "2e", 0, 0.5, 0.5], ["Pd", "2h", 0.5, 0.5, 0.2013], ["Pd", "2h", 0.5, 0.5, 0.4004], ["Pd", "4i", 0, 0.5, 0.1018], ["Pd", "4i", 0, 0.5, 0.3008]], "relaxed_in": "r²SCAN", "starting_structure": "a guess, made by putting other elements into another crystal's structure, and relaxing or resizing it with learned potentials"}, "ground_state": {"method": "r²SCAN", "program": "dft", "energy_above_hull_meV_per_atom": 2, "magnetic_order": "antiferromagnetic"}, "notes_on_the_results": {"notes": ["In the calculated order, spins are opposed in 1/5 of the Mn2–Mn2 pairs at 3.90 Å and in none of the Mn1–Mn1 pairs at 3.91 Å. An element's sites are numbered as they come in the structure. The real crystal's pattern can be another.", "It isn't an altermagnet, since an inversion takes one spin's atoms to the other's, which makes the two spins' bands the same at every k-point. None of the orders that were searched is one."]}}